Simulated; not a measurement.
{"series": "A monolayer of Ga₂Se₃, of α-In₂Se₃'s type", "what_changes": "the vertical field", "about": "These values are gathered from the members' own records, and the series may have further members that aren't given here. A pair of members is compared in the methods that have both. The methods disagree on it if two put it in opposite orders, each by more than any stated margin, and it's otherwise too close to tell if one is within that margin. Signs are counted likewise. A percentage is null where the mean size is within the margin. Agreement between methods doesn't show that they're right.", "quantities": [{"quantity": "the gap in the polar form, in eV", "methods_and_checks": ["Plane-wave PAW DFT in VASP, for free-standing layers with static nuclei, each in its method's own structure. Any values in HSE06 or the RPA are instead single points on the r²SCAN+rVV10 structures. Each layer's type of structure is assumed, and it may never have been made in that form. A step is the electrostatic potential in the vacuum above less that below. The top of the reversal is the highest point of the path by which every cell reverses at once, with the lattice held and with no field or carriers. Its mirror image is then as high, and a path through a symmetric midway form crosses both. The response to a field wasn't checked against measurements. The atoms are held."], "members": [{"member": "−2 V/nm", "r²SCAN+rVV10": 1.494, "PBEsol": 1.062, "LDA": 1.048, "HSE06": 1.926}, {"member": "−1 V/nm", "r²SCAN+rVV10": 1.49, "PBEsol": 1.037, "LDA": 1.023}, {"member": "−0.4 V/nm", "r²SCAN+rVV10": 1.478, "PBEsol": 1.021, "LDA": 1.008}, {"member": "0 V/nm", "r²SCAN+rVV10": 1.467, "PBEsol": 1.011, "LDA": 0.997, "HSE06": 1.862}, {"member": "+0.4 V/nm", "r²SCAN+rVV10": 1.455, "PBEsol": 1.0, "LDA": 0.987}, {"member": "+1 V/nm", "r²SCAN+rVV10": 1.437, "PBEsol": 0.984, "LDA": 0.971}, {"member": "+2 V/nm", "r²SCAN+rVV10": 1.407, "PBEsol": 0.957, "LDA": 0.943, "HSE06": 1.794}], "agreement": {"margin": 0.003, "all methods": {"on_each_member's_sign": {"agree": 7, "disagree": 0}, "on_each_pair's_order": {"agree": 21, "disagree": 0}}, "PBEsol against r²SCAN+rVV10": {"on_each_member's_sign": {"agree": 7, "disagree": 0}, "on_each_pair's_order": {"agree": 21, "disagree": 0}, "mean_difference": -0.451, "mean_absolute_difference_as_percent_of_the_mean_size": 30.9, "mean_absolute_difference_in_changes_between_members_as_percent_of_their_mean_size": 22.8}, "LDA against r²SCAN+rVV10": {"on_each_member's_sign": {"agree": 7, "disagree": 0}, "on_each_pair's_order": {"agree": 21, "disagree": 0}, "mean_difference": -0.464, "mean_absolute_difference_as_percent_of_the_mean_size": 31.8, "mean_absolute_difference_in_changes_between_members_as_percent_of_their_mean_size": 22.1}, "HSE06 against r²SCAN+rVV10": {"on_each_member's_sign": {"agree": 3, "disagree": 0}, "on_each_pair's_order": {"agree": 3, "disagree": 0}, "mean_difference": 0.405, "mean_absolute_difference_as_percent_of_the_mean_size": 27.8, "mean_absolute_difference_in_changes_between_members_as_percent_of_their_mean_size": 51.7}}}, {"quantity": "the energy of the top of the reversal over the polar form, in meV per cell", "methods_and_checks": ["Plane-wave PAW DFT in VASP, for free-standing layers with static nuclei, each in its method's own structure. Any values in HSE06 or the RPA are instead single points on the r²SCAN+rVV10 structures. Each layer's type of structure is assumed, and it may never have been made in that form. A step is the electrostatic potential in the vacuum above less that below. The top of the reversal is the highest point of the path by which every cell reverses at once, with the lattice held and with no field or carriers. Its mirror image is then as high, and a path through a symmetric midway form crosses both. The response to a field wasn't checked against measurements. The atoms are held."], "members": [{"member": "−2 V/nm", "r²SCAN+rVV10": 51.85, "PBEsol": 95.55, "LDA": 106.76}, {"member": "−1 V/nm", "r²SCAN+rVV10": 47.0, "PBEsol": 88.63, "LDA": 99.8}, {"member": "−0.4 V/nm", "r²SCAN+rVV10": 44.07, "PBEsol": 84.47, "LDA": 95.61}, {"member": "0 V/nm", "r²SCAN+rVV10": 42.11, "PBEsol": 81.69, "LDA": 92.82}, {"member": "+0.4 V/nm", "r²SCAN+rVV10": 40.15, "PBEsol": 78.9, "LDA": 90.01}, {"member": "+1 V/nm", "r²SCAN+rVV10": 37.19, "PBEsol": 74.7, "LDA": 85.81}, {"member": "+2 V/nm", "r²SCAN+rVV10": 32.24, "PBEsol": 67.69, "LDA": 78.77}], "agreement": {"margin": 0.05, "all methods": {"on_each_member's_sign": {"agree": 7, "disagree": 0}, "on_each_pair's_order": {"agree": 21, "disagree": 0}}, "PBEsol against r²SCAN+rVV10": {"on_each_member's_sign": {"agree": 7, "disagree": 0}, "on_each_pair's_order": {"agree": 21, "disagree": 0}, "mean_difference": 39.6, "mean_absolute_difference_as_percent_of_the_mean_size": 94.0, "mean_absolute_difference_in_changes_between_members_as_percent_of_their_mean_size": 42.1}, "LDA against r²SCAN+rVV10": {"on_each_member's_sign": {"agree": 7, "disagree": 0}, "on_each_pair's_order": {"agree": 21, "disagree": 0}, "mean_difference": 50.7, "mean_absolute_difference_as_percent_of_the_mean_size": 120.5, "mean_absolute_difference_in_changes_between_members_as_percent_of_their_mean_size": 42.7}}}, {"quantity": "the energy of the mirror image of the reversal's top over the polar form, in meV per cell", "methods_and_checks": ["Plane-wave PAW DFT in VASP, for free-standing layers with static nuclei, each in its method's own structure. Any values in HSE06 or the RPA are instead single points on the r²SCAN+rVV10 structures. Each layer's type of structure is assumed, and it may never have been made in that form. A step is the electrostatic potential in the vacuum above less that below. The top of the reversal is the highest point of the path by which every cell reverses at once, with the lattice held and with no field or carriers. Its mirror image is then as high, and a path through a symmetric midway form crosses both. The response to a field wasn't checked against measurements. The atoms are held."], "members": [{"member": "−2 V/nm", "r²SCAN+rVV10": 67.34, "PBEsol": 99.72, "LDA": 111.05}, {"member": "−1 V/nm", "r²SCAN+rVV10": 54.74, "PBEsol": 90.72, "LDA": 101.95}, {"member": "−0.4 V/nm", "r²SCAN+rVV10": 47.17, "PBEsol": 85.3, "LDA": 96.47}, {"member": "0 V/nm", "r²SCAN+rVV10": 42.11, "PBEsol": 81.69, "LDA": 92.82}, {"member": "+0.4 V/nm", "r²SCAN+rVV10": 37.05, "PBEsol": 78.06, "LDA": 89.16}, {"member": "+1 V/nm", "r²SCAN+rVV10": 29.45, "PBEsol": 72.62, "LDA": 83.66}, {"member": "+2 V/nm", "r²SCAN+rVV10": 16.76, "PBEsol": 63.52, "LDA": 74.48}], "agreement": {"margin": 0.05, "all methods": {"on_each_member's_sign": {"agree": 7, "disagree": 0}, "on_each_pair's_order": {"agree": 21, "disagree": 0}}, "PBEsol against r²SCAN+rVV10": {"on_each_member's_sign": {"agree": 7, "disagree": 0}, "on_each_pair's_order": {"agree": 21, "disagree": 0}, "mean_difference": 39.6, "mean_absolute_difference_as_percent_of_the_mean_size": 94.0, "mean_absolute_difference_in_changes_between_members_as_percent_of_their_mean_size": 28.4}, "LDA against r²SCAN+rVV10": {"on_each_member's_sign": {"agree": 7, "disagree": 0}, "on_each_pair's_order": {"agree": 21, "disagree": 0}, "mean_difference": 50.7, "mean_absolute_difference_as_percent_of_the_mean_size": 120.5, "mean_absolute_difference_in_changes_between_members_as_percent_of_their_mean_size": 27.7}}}]}